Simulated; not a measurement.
{"formula": "Nb3Mn", "space_group": "Cmcm", "property": "Bader charges", "method": {"name": "r²SCAN, with Bader's analysis of the density", "program": "our DFT code", "known_error": "In our tests on over 100 crystals, our DFT code's and VASP's mean charges of an element differed by 0.01 e in the median, and by about 0.3 e at most, in perchlorates, where our DFT code's match a calculation with all the electrons."}, "notes": ["Sites are numbered by element in the order of the structure's list, and are given only where an element's atoms differ by 0.05 e or more.", "A Bader charge is not an oxidation state: in a salt it's usually smaller, and in an alloy it also counts how the atoms share the space.", "Our own script averages the atoms' charges, and gives any maximum of the density on a bond between two like atoms of a non-metal or metalloid to those atoms.", "Electrons between the atoms, as in an electride, count as an atom's unless the density has a maximum there.", "The remaining notes are on the crystal's structure and ground state.", "r²SCAN can give a metal moments that are too large, or that the real one lacks, and can choose the wrong order."], "values": {"mean_charges_e": {"Nb": 0.13, "Mn": -0.39}, "charges_of_unlike_sites_e": {"Nb1": -0.05, "Nb2": 0.22}, "mean_basin_volumes_Å3": {"Nb": 17.3, "Mn": 15.4}}, "structure": {"cell": {"a": 6.419, "b": 9.23, "c": 4.536}, "sites": [["Nb", "4c", 0, 0.1289, 0.25], ["Nb", "8g", 0.2498, 0.8757, 0.25], ["Mn", "4c", 0, 0.6224, 0.25]], "relaxed_in": "r²SCAN", "starting_structure": "a guess, made by putting other elements into a known structure and scaling its cell"}, "ground_state": {"method": "r²SCAN", "program": "our DFT code", "energy_above_hull_meV_per_atom": 75, "magnetic_order": "antiferromagnetic"}, "run_times": {"this_property": ["Our DFT code, r²SCAN single point with Bader charges (16 atoms, 336 k-points, spin-polarised): 54 s on 16 vCPUs (Intel Xeon)."]}}